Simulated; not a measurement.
{"property": "how strain changes a point defect's energies", "host": "β-Ga2O3", "formula": "Ga2O3", "defect": "Mg on a site of Ga paired with an interstitial H", "symbol": "Mg_Ga–H_i", "method": "Plane-wave PAW DFT, in a supercell of 170 sites with one k-point away from Γ, Gaussian smearing of 0.01 eV and no symmetry, at 0 K and without vibrations, dispersion or spin–orbit coupling. Each charge starts from its own lowest site, structure and spin, which a search of many sites, rebonded shapes and random moves had found in r²SCAN and HSE06, without strain and with an older build. HSE06 relaxed the atoms to 0.005 eV/Å without strain, and to 0.01 at each strain of the series. DD-r²SCAN, r²SCAN and HSEsol each moved the atoms again, without strain. Each method has its own lattice and elastic constants, and its cutoff's middle is 510 eV in HSE06, 570 eV in DD-r²SCAN, 570 eV in r²SCAN and 570 eV in HSEsol. DD-r²SCAN is a dielectric-dependent global hybrid on r²SCAN, whose 26.5% of exact exchange is the inverse of r²SCAN's optical permittivity. G₀W₀ gives only the slope of the host's gap, on r²SCAN's orbitals and lattice and among 4×2×2 k-points, and warned that its gap or screening isn't converged. Each relaxed cell was searched for lower electronic states, with an open shell's net spin held. A strained one starts from the unstrained structure and magnetic order, so another form may come lower under strain. Dipoles come from the stress less the perfect supercell's, averaged over the defect's own symmetry. Charged formation energies have Kumagai and Oba's correction, with r²SCAN's static permittivity and its slope in the strain. Their dipoles take the band edge's own slope, in place of the program's estimated offset.", "known_error": "Against measurements, and as a share of their mean size, HSE06 missed the volumes of 12 dopants in Si, Ge, GaAs and diamond by 20% on average, the pressure shifts of 16 levels in Si, Ge, GaAs and InP by 19%, and the traceless dipoles of 6 defects in Si and diamond by 26%, with every clear sign right. Most of those levels' shifts are largely the band's own. No other host was checked, and so no oxide or nitride.", "definitions": "Strain and stress are positive in tension. The conventional cell's a lies along x and its b in the plane of x and y, and tensors are listed as xx, yy, zz, yz, xz and xy. The elastic dipole is minus the formation energy's slope in the strain, with the atoms' chemical potentials fixed. The relaxation volume is that energy's slope in the pressure, where 1 Å³ is 6.24 meV/GPa. It's the crystal's change of volume at a fixed number of sites. An atom's listed neighbours are only its nearest, and may leave out bonds that are over about a tenth longer. A charged defect's values depend on where its electrons go, and have the Fermi level tied to the valence band's top unless they name the conduction band. Where a strain splits either edge, dipoles and slopes take its mean, while the series takes the highest valence state and the lowest conduction one. Under biaxial strain the crystal is a film on the named plane with a free face, and under uniaxial stress a bar along the named direction with free sides, both by linear elasticity. The values hold only for the printed form and its copies under the host's symmetry. Any form on an unlike site or along an unlike bond wasn't strained, though it can lie close in energy and have slopes of the other sign.", "notes": ["All the methods share a supercell and k-point that needn't have the host's symmetry. Where an unpaired electron has nearly equal orbitals to choose from, that can pick one or turn the dipole.", "r²SCAN has no value for the charge +1, since its spin was shared out differently."], "host_crystal": {"space_group": "C2/m", "a_b_c_Å": {"HSE06": [12.279, 3.042, 5.808], "DD-r²SCAN": [12.163, 3.017, 5.77], "r²SCAN": [12.256, 3.04, 5.809], "HSEsol": [12.166, 3.019, 5.764]}, "β_in_HSE06_degrees": 103.8, "volume_per_atom_Å3": {"HSE06": 10.53, "DD-r²SCAN": 10.28, "r²SCAN": 10.51, "HSEsol": 10.28}, "bulk_modulus_GPa": {"HSE06": 181, "DD-r²SCAN": 197, "r²SCAN": 181, "HSEsol": 190}, "elastic_constants_in_HSE06_GPa": {"C11": 246, "C12": 127, "C13": 135, "C15": -19, "C22": 357, "C23": 81, "C25": 14, "C33": 358, "C35": 8, "C44": 52, "C46": 18, "C55": 76, "C66": 99}, "band_gap_eV": {"HSE06": 4.19, "DD-r²SCAN": 5.74, "r²SCAN": 3.02, "HSEsol": 4.31}, "gap_under_pressure_meV_per_GPa": {"HSE06": 46.3, "DD-r²SCAN": 44.7, "r²SCAN": 45.0, "HSEsol": 44.4, "G₀W₀": 53.8}, "dipole_to_add_per_unit_charge_for_the_conduction_band_in_HSE06_eV": [8.4, 7.8, 9.0, 0.0, -0.6, 0.0]}, "states": [{"charge": 1, "net_spin_μB": 1, "structure_in_HSE06": {"point_group_within_0.04_Å": "1", "in_words": "One H lies between the sites, with 1 O at 0.97 Å. One Mg has 6 O at 1.97 to 2.18 Å, and lies on a site of Ga, which in the perfect crystal has 6 neighbours at a mean 2.00 Å. The largest moments, in μB, are 0.82 on O.", "nearest_atoms_Å": ["H 0.69 0.92 -0.81", "Mg -0.67 -0.92 0.81", "O -0.23 0.67 -0.62", "O -2.57 -0.95 0.28", "O 1.28 -0.95 1.38", "O -0.81 0.67 2.10", "O -0.81 -2.55 2.11", "O -0.36 -2.52 -0.56"]}, "Bader_charges_and_volumes_in_HSE06": "H +0.60 e and 1.6 Å³; Mg +1.76 e and 4.6 Å³; the perfect host's Ga +2.01 e and 7.7 Å³; the perfect host's O -1.34 e and 12.4 Å³", "elastic_dipole_eV": {"HSE06": [6.5, 6.7, 5.7, 0.5, 3.8, -0.6], "DD-r²SCAN": [7.4, 7.5, 6.0, 0.5, 4.1, -0.4], "HSEsol": [6.4, 6.6, 5.1, 0.7, 4.1, -0.8]}, "relaxation_volume_Å3": {"HSE06": 5.7, "DD-r²SCAN": 5.8, "HSEsol": 5.3}, "relaxation_volume_with_the_Fermi_level_at_the_conduction_band_Å3": {"HSE06": 13.1, "DD-r²SCAN": 13.0, "HSEsol": 12.4}, "slopes_of_the_formation_energy": {"meV_per_%_of_biaxial_strain": {"(0 0 1)": {"HSE06": -103, "DD-r²SCAN": -117, "HSEsol": -103}}, "meV_per_%_of_strain_under_uniaxial_stress": {"[1 0 0]": {"HSE06": -40, "DD-r²SCAN": -47, "HSEsol": -42}}}}, {"charge": 0, "net_spin_μB": 0, "structure_in_HSE06": {"point_group_within_0.1_Å": "1", "in_words": "One H lies between the sites, with 1 O at 0.97 Å. One Mg has 6 O at 1.99 to 2.21 Å, and lies on a site of Ga, which in the perfect crystal has 6 neighbours at a mean 2.00 Å.", "nearest_atoms_Å": ["H 0.68 0.98 -0.79", "Mg -0.66 -0.98 0.79", "O -0.23 0.71 -0.57", "O -2.60 -0.91 0.36", "O -0.28 -2.52 -0.44", "O 1.28 -0.91 1.46", "O -0.81 -2.53 2.19", "O -0.82 0.67 2.14"]}, "Bader_charges_and_volumes_in_HSE06": "H +0.60 e and 1.6 Å³; Mg +1.76 e and 4.6 Å³", "elastic_dipole_eV": {"HSE06": [5.9, 4.8, 3.3, 0.9, 2.7, -0.7], "DD-r²SCAN": [6.4, 5.3, 3.4, 0.9, 2.9, -0.6], "r²SCAN": [6.0, 4.7, 3.1, 0.9, 2.7, -0.7], "HSEsol": [5.8, 4.8, 3.0, 1.1, 2.9, -1.0]}, "relaxation_volume_Å3": {"HSE06": 4.4, "DD-r²SCAN": 4.4, "r²SCAN": 4.4, "HSEsol": 4.1}, "slopes_of_the_formation_energy": {"meV_per_%_of_biaxial_strain": {"(0 0 1)": {"HSE06": -90, "DD-r²SCAN": -100, "r²SCAN": -92, "HSEsol": -91}}, "meV_per_%_of_strain_under_uniaxial_stress": {"[1 0 0]": {"HSE06": -43, "DD-r²SCAN": -48, "r²SCAN": -45, "HSEsol": -45}}}}], "levels": [{"transition": "(+1/0)", "above_the_valence_band_eV": {"HSE06": 0.5, "DD-r²SCAN": 1.26, "HSEsol": 0.41}, "growth_of_its_distance_from_the_valence_band_meV_per_GPa": {"HSE06": -8, "DD-r²SCAN": -9, "HSEsol": -7}, "growth_of_its_distance_from_the_conduction_band_meV_per_GPa": {"HSE06": 55, "DD-r²SCAN": 54, "HSEsol": 52}}], "agreement_of_the_methods": "Each of the defect's volumes and slopes has 3 to 4 methods. Of the 9 that aren't close to zero, they agree on every sign, and their range is a median 10% of the largest size. They agree on the order of the charges' volumes.", "series_in_HSE06": {"hydrostatic_pressure": {"volume_change_%": [-1.5, 0.0, 1.5], "pressure_GPa": [2.8, 0.0, -2.63], "band_gap_eV": [4.316, 4.19, 4.065], "charge_+1": {"change_in_formation_energy_meV": [94, 0, -98], "the_same_at_the_conduction_band_meV": [220, 0, -223], "mean_distance_from_H_to_its_1_nearest_O_Å": [0.973, 0.971, 0.968], "mean_distance_from_Mg_to_its_6_nearest_O_Å": [2.063, 2.075, 2.088]}, "charge_0": {"change_in_formation_energy_meV": [73, 0, -75], "mean_distance_from_H_to_its_1_nearest_O_Å": [0.976, 0.972, 0.969], "mean_distance_from_Mg_to_its_6_nearest_O_Å": [2.071, 2.083, 2.095]}, "(+1/0)_above_the_valence_band_eV": [0.481, 0.503, 0.525]}, "biaxial_strain_on_(0 0 1)": {"strain_%": [-2.0, -1.0, 0.0, 1.0, 2.0], "stress_GPa": [-7.17, -3.62, 0.0, 3.62, 7.17], "volume_change_per_unit_strain": 1.39, "band_gap_eV": [4.386, 4.293, 4.19, 4.038, 3.861], "rise_of_the_valence_top_beyond_its_mean_slope_meV": [-2, -1, 0, 41, 98], "charge_+1": {"change_in_formation_energy_meV": [212, 103, 0, -60, -104], "the_same_at_the_conduction_band_meV": [408, 206, 0, -212, -433], "mean_distance_from_H_to_its_1_nearest_O_Å": [0.975, 0.973, 0.971, 0.968, 0.967], "mean_distance_from_Mg_to_its_6_nearest_O_Å": [2.052, 2.064, 2.075, 2.087, 2.1]}, "charge_0": {"change_in_formation_energy_meV": [187, 91, 0, -90, -181], "mean_distance_from_H_to_its_1_nearest_O_Å": [0.977, 0.975, 0.972, 0.969, 0.968], "mean_distance_from_Mg_to_its_6_nearest_O_Å": [2.059, 2.071, 2.083, 2.095, 2.108]}, "(+1/0)_above_the_valence_band_eV": [0.478, 0.491, 0.503, 0.473, 0.425]}, "uniaxial_stress_along_[1 0 0]": {"strain_%": [-1.0, 0.0, 1.0], "stress_GPa": [-1.6, 0.0, 1.59], "volume_change_per_unit_strain": 0.39, "band_gap_eV": [4.221, 4.19, 4.157], "charge_+1": {"change_in_formation_energy_meV": [40, 0, -36], "the_same_at_the_conduction_band_meV": [71, 0, -69], "mean_distance_from_H_to_its_1_nearest_O_Å": [0.971, 0.971, 0.971], "mean_distance_from_Mg_to_its_6_nearest_O_Å": [2.073, 2.075, 2.078]}, "charge_0": {"change_in_formation_energy_meV": [44, 0, -42], "mean_distance_from_H_to_its_1_nearest_O_Å": [0.973, 0.972, 0.971], "mean_distance_from_Mg_to_its_6_nearest_O_Å": [2.081, 2.083, 2.085]}, "(+1/0)_above_the_valence_band_eV": [0.507, 0.503, 0.497]}}, "run_times": ["HSE06 relaxation and search for lower states of the perfect supercell, in the DFT code (170 atoms): 29 s on one H200.", "HSE06 relaxation and search for lower states, in the DFT code, 2 runs (171 atoms): 30 to 39 s each on one H200.", "HSE06 relaxations and searches for lower states under strain of the perfect supercell, in the DFT code, 2 runs (170 atoms): 53 to 57 s each on one H200.", "HSE06 relaxations and searches for lower states under strain of the perfect supercell, in the DFT code (170 atoms): 91 s on one H100.", "HSE06 relaxations and searches for lower states under strain, in the DFT code, 2 runs (171 atoms): 192 to 221 s each on one H200.", "DD-r²SCAN relaxation and search for lower states of the perfect supercell, in the DFT code (170 atoms): 42 s on one H200.", "DD-r²SCAN relaxation and search for lower states, in the DFT code, 2 runs (171 atoms): 42 to 47 s each on one H200.", "r²SCAN relaxation and search for lower states of the perfect supercell, in the DFT code (170 atoms): 139 s on 8 vCPUs (AMD EPYC).", "r²SCAN relaxation and search for lower states, in the DFT code, 2 runs (171 atoms): 144 to 459 s each on 8 vCPUs (AMD EPYC).", "HSEsol relaxation and search for lower states of the perfect supercell, in the DFT code (170 atoms): 41 s on one H100.", "HSEsol relaxation and search for lower states, in the DFT code, 2 runs (171 atoms): 44 to 46 s each on one H200."]}